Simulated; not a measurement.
{"reaction": "Pt(CH3)2 + SiH2Cl2 → Pt(SiH2Cl)(CH3)2Cl", "what": "Oxidative addition in the gas: the metal inserts into the Si–Cl bond of SiH2Cl2.", "about": "One reaction of two uncharged molecules in the gas. The first is a precursor for atomic layer or chemical vapour deposition, a fragment of one or the product of its earlier exchanges, and the other a co-reactant, etchant, by-product or radical that it may meet. Such reactions run where doses overlap, and are only analogues of those on a surface. The reaction was listed by rule, so the same pair may react faster in another way, and its molecules may never have been made. Each is taken as a monomer, though some, such as BH3 and many of Al's, dimerise. Formulas show which atoms are joined, and no multiple bonds.", "method": {"program": "PySCF 2.15.1, in Gaussian basis sets with density fitting. Elements beyond Kr have scalar-relativistic core potentials, and lighter ones no relativity.", "search": "The learned potential OrbMol-v2 searched each molecule's shapes, conformers and spins. It sought the path from random guesses with the bonds half made, and by drawing the free molecules together, and followed each saddle down on both sides. Isomers of one complex are taken to interconvert freely.", "structures": "The lowest few forms of each molecule and the lowest path's saddles were relaxed in ωB97X-D3(BJ), in def2-TZVP with def2-SVP on C and H. So were that path's intermediates, and the reactants' complex and the deepest one where the potential binds them by over 34 kJ/mol, in one whole spin. That functional also gave the harmonic vibrations (by finite differences), the dipoles, the Mayer bond orders and the Hirshfeld charges, whose free atoms are spherical, spin-restricted Hartree–Fock ones.", "energies": "Single points on those structures in def2-TZVPD, with no counterpoise correction. ωB97M-V is the main method, and each molecule has the spin that is lowest in it. Open shells are unrestricted, and so is a singlet saddle, pair's complex or molecule with a partly filled d shell, where ωB97X-D3(BJ) finds that lower. Those states were tested for stability only in that functional, from which the others start. The d⁰ molecules of Cr, Ru and Os were tested too, unless a doubt says otherwise, but are taken as open shells only where all four functionals prefer that by 8 kJ/mol or more, since exact exchange favours it. Other singlet molecules are restricted and untested. r²SCAN has no exact exchange, and usually puts barriers too low. Spin–orbit coupling is left out, but for the levels of free O, OH and halogen atoms, which are from separate first-order PBE0 runs in our DFT code.", "CCSD(T)": "On restricted Hartree–Fock orbitals with a frozen core, in def2-TZVPP, plus MP2's change on going to def2-QZVPP. It isn't extrapolated to a complete basis. Transition metals' outer s and p shells, and the d shells of Ga to Br and In to I, are correlated in these valence bases with no counterpoise correction, which overbinds their saddles and complexes (by up to 26 kJ/mol, or 39%, in a few tests in MP2).", "thermal_terms": "Ideal gases at 1 bar, of rigid rotors with unscaled harmonic vibrations, each in one conformer. The entropy of modes under about 100 cm⁻¹ is damped by Grimme's formula. All the methods share these terms.", "rates": "Transition-state theory from the free reactants over each saddle, with Eckart's tunnelling. That is in series with their meeting, as hard spheres 5 Å across, and with the products' parting, by detailed balance with such a meeting (or for a single product, with its falling apart at kT/h). They're forward rates, in the limit of high pressure, with any complex in a steady state. An error of 10 kJ/mol changes one eightfold at 300 °C. The shared entropies' error can be tenfold too, and isn't in the spread."}, "known_errors": ["Against measurements on small molecules, ωB97M-V missed three of our five marks. Its reaction enthalpies are off by 7 kJ/mol on average (8%) in 27 cases with no transition metal, which passed, and by 20 (24%) in 14 with one, which missed. Its 16 rates of abstraction are off threefold on average, which passed. Its 12 other rates are off twentyfold, and their changes between like cases by 106%, which missed. The worst are its only two of transition metals: Ti(NMe2)4 with NH3 is ten million times too slow, for no known reason, and Fe(CO)4 with H2, which changes spin, 20,000 times too fast. Its 20 activation energies are off by 7 kJ/mol (42%), which missed. In that order CCSD(T), which lacks that Ti case, is off by 6%, 16%, elevenfold, eightfold and 21%. Four more cases have no calculated rate. Nearly all the rates are of silanes and germanes, and none is of Mo, W, Ru, Rh or Ir, nor of an exchange between centres, a silylation, an addition to an oxo or a transfer of O.", "In 47 random cases with a rate, most of them small, a separate search from other random starts gave one over ten times higher in 1 (2%), by 300,000 times, and over ten times lower in 2.", "DFT refines only the potential's lowest saddle for a stage, unless that fails. "], "molecules": {"Pt(CH3)2": {"spin": "singlet", "charges_e": ["Pt +0.17"], "dipole_D": 0.38, "symmetry_number": 2}, "SiH2Cl2": {"spin": "singlet", "reacting_bonds": ["Si–Cl 2.04 Å, order 1.18"], "charges_e": ["Si +0.35"], "dipole_D": 1.23, "symmetry_number": 2}, "Pt(SiH2Cl)(CH3)2Cl": {"spin": "singlet", "reacting_bonds": ["Pt–Si 2.25 Å, order 0.99", "Pt–Cl 2.31 Å, order 0.79"], "charges_e": ["Pt +0.41"], "dipole_D": 4.34, "symmetry_number": 1}}, "the_parted_bond_in_the_product": "Si–Cl 3.73 Å, order 0.04", "reaction_enthalpy_at_298_K_kJ_mol": {"ωB97M-V": -81.1, "PW6B95-D3(BJ)": -77.6, "PBE0-D3(BJ)": -88.3, "r²SCAN-D4": -96.7, "CCSD(T)": -87.3, "range": "19.1 kJ/mol, 22% of their mean size", "signs": "agree"}, "of_which_zero_point_kJ_mol": 6.8, "reaction_entropy_at_298_K_J_mol_K": -158.3, "ωB97M-V_reaction_free_energy_at_1_bar_kJ_mol": {"100 °C": -21.1, "200 °C": -3.9, "300 °C": 13.1, "400 °C": 30.2}, "paths": [{"whole_spin": "singlet", "tries": 192, "path": "The lowest found. A lower one may exist.", "stages": [{"no_barrier": "On the potential the free reactants can fall together into an intermediate with both the old and the new bonds with no barrier. ωB97X-D3(BJ) single points at 20 places on that approach, from +2 to -140 kJ/mol over those molecules in their lowest spins, show none over 4 kJ/mol, though one between two of them wouldn't show, and that functional and basis tend to bind more than ωB97M-V does."}, {"saddle_between": "an intermediate with both the old and the new bonds and the product, by descents in DFT", "imaginary_mode_cm-1": "133i", "enthalpy_over_the_free_reactants_at_298_K_kJ_mol": {"ωB97M-V": -51.4, "PW6B95-D3(BJ)": -55.2, "PBE0-D3(BJ)": -61.9, "r²SCAN-D4": -70.5, "CCSD(T)": -54.0, "range": "19.1 kJ/mol, 33% of their mean size", "signs": "agree"}, "of_which_zero_point_kJ_mol": 5.2, "entropy_at_298_K_J_mol_K": -173.5, "parting": ["Si–Cl 2.46 Å, order 0.57"], "forming": ["Pt–Si 2.30 Å, order 0.82", "Pt–Cl 2.40 Å, order 0.47"], "charge_on_the_first_reactants_atoms_e": 0.18, "structure_Å": "Pt 0.00 0.00 0.00; C 0.84 -0.26 -1.82; H 0.70 0.64 -2.44; H 0.34 -1.11 -2.32; H 1.92 -0.48 -1.78; C 1.47 1.29 0.45; H 1.41 1.53 1.52; H 2.45 0.87 0.19; H 1.29 2.20 -0.15; Cl -1.05 0.10 2.15; Si 0.30 -1.81 1.38; H 0.13 -2.29 2.76; H 1.69 -2.18 1.00; Cl -1.06 -2.80 0.18"}], "lowest_complexes_found": [{"what": "an intermediate with both the old and the new bonds", "enthalpy_over_the_free_reactants_at_298_K_kJ_mol": {"ωB97M-V": -100.9, "PW6B95-D3(BJ)": -100.7, "PBE0-D3(BJ)": -109.7, "r²SCAN-D4": -115.0, "range": "14.3 kJ/mol, 13% of their mean size", "signs": "agree"}, "entropy_at_298_K_J_mol_K": -163.8, "parting": ["Si–Cl 2.10 Å, order 1.03"], "forming": ["Pt–Si 2.29 Å, order 0.76", "Pt–Cl 2.63 Å, order 0.20"], "other_bonds_between_the_two": ["Pt–H 1.75 Å, order 0.36"], "charge_on_the_first_reactants_atoms_e": -0.01}, {"what": "the reactants' complex", "enthalpy_over_the_free_reactants_at_298_K_kJ_mol": {"ωB97M-V": -94.2, "PW6B95-D3(BJ)": -91.2, "PBE0-D3(BJ)": -103.5, "r²SCAN-D4": -108.3, "range": "17.1 kJ/mol, 17% of their mean size", "signs": "agree"}, "entropy_at_298_K_J_mol_K": -161.8, "parting": ["Si–Cl 2.06 Å, order 1.15"], "forming": ["Pt–Si 2.29 Å, order 0.87", "Pt–Cl 3.35 Å, order 0.04"], "other_bonds_between_the_two": ["Pt–H 1.66 Å, order 0.52"], "charge_on_the_first_reactants_atoms_e": 0.14}]}], "rates": {"°C": [100, 200, 300, 400], "log10_rate_constant_cm3_per_molecule_and_s": {"ωB97M-V": [-9.6, -10.0, -10.7, -11.2], "PW6B95-D3(BJ)": [-9.6, -9.7, -10.4, -11.0], "PBE0-D3(BJ)": [-9.6, -9.6, -9.9, -10.5], "r²SCAN-D4": [-9.6, -9.5, -9.6, -9.9], "CCSD(T)": [-9.6, -9.8, -10.4, -11.0], "range": [0.0, 0.5, 1.1, 1.3]}, "ωB97M-V_log10_chance_per_collision": [0.0, -0.4, -1.2, -1.8], "ωB97M-V_limited_at_300_°C_by": "a saddle", "ωB97M-V_tunnelling_factor_at_the_highest_saddle": [1.0, 1.0, 1.0, 1.0]}, "doubts": ["A single product has to lose its energy in collisions, so at a reactor's low pressure the rate can be far lower, or the product may fall apart in another way.", "Some of these results are doubtful; see the notes after them."], "notes_on_the_results": {"doubts": ["Its highest saddle lies below the free reactants in electronic energy, where transition-state theory overstates the rate."]}, "run_times": ["search over shapes, conformers and spins, with the learned potential OrbMol-v2, 3 runs (5 to 14 atoms): 13 to 71 s each on 4 vCPUs (AMD EPYC, Intel Xeon).", "ωB97X-D3(BJ) relaxations and vibrations, and single points in four functionals, in PySCF, 2 runs (9 to 14 atoms): 113 to 1,033 s each on 8 vCPUs (AMD EPYC, Intel Xeon).", "ωB97X-D3(BJ) relaxations and vibrations, and single points in four functionals, in PySCF (5 atoms): 66 s on 4 vCPUs (AMD EPYC).", "search for a reaction's path, with the learned potential OrbMol-v2, 2 runs (14 atoms): 191 to 648 s each on 16 vCPUs (AMD EPYC, Intel Xeon).", "ωB97X-D3(BJ) single points along a path, in PySCF (14 atoms): 430 s on 8 vCPUs (AMD EPYC).", "ωB97X-D3(BJ) saddle search and vibrations, and single points in four functionals, in PySCF (14 atoms): 1,689 s on 8 vCPUs (AMD EPYC).", "ωB97X-D3(BJ) relaxation of a complex, its vibrations, and single points in four functionals, in PySCF, 2 runs (14 atoms): 963 to 996 s each on 8 vCPUs (AMD EPYC).", "CCSD(T) in a triple-zeta basis, and MP2 in that and a quadruple-zeta one, in PySCF, 2 runs (14 atoms): 1,772 to 2,236 s each on 16 vCPUs (AMD EPYC).", "CCSD(T) in a triple-zeta basis, and MP2 in that and a quadruple-zeta one, in PySCF (9 atoms): 255 s on 8 vCPUs (Intel Xeon).", "CCSD(T) in a triple-zeta basis, and MP2 in that and a quadruple-zeta one, in PySCF (5 atoms): 63 s on 4 vCPUs (AMD EPYC)."]}